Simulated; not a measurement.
{"material": "Fd-3m LaNi₂(100) on P4₂/nmc ZrO₂(001)", "family": "metals on semiconductors and insulators", "design": {"substrate": "ZrO2 P4_2/nmc", "film": "LaNi2", "fit": 1}, "method": "One abrupt interface between two stoichiometric slabs in vacuum, at 0 K, with the film strained to the substrate. Indices are on the axes of each space group's standard setting. Each crystal was relaxed beforehand in r²SCAN+rVV10 in VASP. The learned potential PET-MAD ranked its faces and endings, and with D3 chose the arrangement, and but for magnetic metals and some other magnets set the film's thinning and inner displacements and each slab's far face, which DFT holds as they are. r²SCAN+rVV10 in our DFT code (PAW, 480 eV, dipole correction) relaxed up to 6 Å on each side of the interface, and the same atoms of each slab alone, for up to three pairs of endings. The values are those of the pair with the highest work of separation less the cost of its two cuts, which is the potential's less what the bare slabs gain in DFT. Band edges are those of the unstrained bulk crystals in HSE06, plus any spin–orbit shift from r²SCAN in VASP, lined up by the atoms' potentials in each slab's middle, and followed to the interface along any field there.", "check_against_measurements": {"summary": "The barriers were compared with published measurements on 249 pairs, whatever face was measured and with a pair's two barriers related by its measured gap, and were 0.45 eV off for electrons and 0.53 for holes (root mean square), with the largest misses on wide gaps. Their differences between two substrates under one metal beat predicting none, though for electrons only narrowly without the gaps of over 5 eV, but those between two metals on one substrate didn't: they were 0.44 eV off against 0.38, though 70% of those measured at 0.2 eV or more had the right sign. The works were compared with those of 62 pairs, mostly from liquid drops on ceramics or glass and then raised by 28% (the median by which the solid metals' calculated surface energies exceed their liquids' measured surface tensions), and were 0.76 J/m² too high on average, most of all on nitrides, SiC and diamond, and their differences were worse than predicting none (1.04 against 0.54 J/m²). The dipole is unchecked. Where two metals' barriers were calculated to differ by 0.65 eV or more, the measured difference was typically a third of that, so a ranking of metals is the calculation's, and may not hold in real contacts. The 25 electron barriers that were calculated at 0.6 eV or less, with 1.5 eV or more for holes, were 0.5 eV too low on average. About a fifth of the library was added after this comparison: most of its magnets, ordered alloys and semimetals, every crystal of over 24 atoms, and those with Pr, Nd or a noble gas. Eleven electron barriers with those metals, seven of them Cr's, were then 0.77 eV off, or 0.43 without Cr on BN, which was 2.2 eV too low. Three more were stopped unfinished.", "properties": {"electron barrier": {"bar": "missed, with an error in a change of substrate of 0.63 eV, against a bar of 0.40 and 1.31 for predicting no change", "least_change_taken_as_resolved": "0.65 eV"}, "hole barrier": {"bar": "missed, with an error in a change of substrate of 0.80 eV, against a bar of 0.40 and 1.71 for predicting no change", "least_change_taken_as_resolved": "0.8 eV"}}, "failed": {"a barrier's change between two metals on one substrate": "an error of 0.44 eV, against a bar of 0.40 and 0.38 for predicting no change", "work of separation": "an error in a change of 1.04 J/m², against a bar of 0.45 and 0.54 for predicting no change"}}, "known_limit": "Against measurements of liquid metals on crystals with a gap, this method's works of separation did worse than predicting no change. They are those of ideal, clean faces, and can be many times the measured ones, above all on diamond, SiC and nitrides.", "warnings": ["Nothing tests how far the two crystals would react in time, or whether this interface could be grown. Other faces, endings or oxygen contents can give very different values."], "substrate": {"formula": "ZrO2", "space_group": "P4_2/nmc", "lattice_lengths_A": [3.596, 3.596, 5.201], "face": "(001)", "cells_in_the_ending": 1, "outer_planes_before_relaxing": "O, Zr at 1.0 Å, O at 2.1 Å, O at 2.6 Å", "on_the_relaxed_bare_face": "each element's outermost atom lies at a depth of 0.0 Å for O and 0.9 Å for Zr", "hse06_gap_eV": 5.69, "r2scan_rvv10_gap_without_spin_orbit_coupling_eV": 4.58, "spin_orbit_coupling_included": true, "bare_ionisation_energy_eV": 8.89, "bare_electron_affinity_eV": 3.2}, "film": {"formula": "LaNi2", "space_group": "Fd-3m", "lattice_lengths_A": [7.277, 7.277, 7.277], "face": "(100)", "cells_in_the_ending": 1, "outer_planes_before_relaxing": "Ni₂, La at 0.9 Å, Ni₂ at 1.8 Å, La at 2.7 Å", "on_the_relaxed_bare_face": "each element's outermost atom lies at a depth of 0.0 Å for La and 0.1 Å for Ni", "note": "The lattice lengths are the unstrained crystal's, and the bare levels the strained film's.", "bare_work_function_eV": 3.41}, "fit": "1 cell of LaNi₂(100) on 2 of ZrO₂(001), with [01-1] along [110], in 25.9 Å² and 63 atoms; the film is strained by −1.2% and −1.2% in the plane and +1.8% along its normal", "values": {"electron_barrier_eV": 0.97, "hole_barrier_eV": 4.72, "work_of_separation_J_per_m2": 1.92, "shortest_distance_across_A": 2.04, "interface_dipole_eV": -0.77}, "standard_errors": {}, "definitions": {"electron_barrier_eV": "The substrate's conduction edge less the Fermi level.", "hole_barrier_eV": "The Fermi level less the substrate's valence edge.", "work_of_separation_J_per_m2": "The energy to part the interface into two relaxed slabs, with the film still strained.", "shortest_distance_across_A": "The shortest distance between an atom of the substrate and one of the film.", "interface_dipole_eV": "How far joining raises the film's levels against the substrate's, from where a common vacuum level puts them."}, "search": ["the learned potential PET-MAD, with D3's dispersion, relaxed 30 placings of 3 pairs of endings, and has a work of separation of 2.23 J/m² for this one", "ZrO₂ ends, before relaxing and in one cell of its face, in O, Zr at 1.0 Å, O at 2.1 Å, O at 2.6 Å", "LaNi₂ ends, before relaxing and in one cell of its face, in Ni₂, La at 0.9 Å, Ni₂ at 1.8 Å, La at 2.7 Å"], "other_endings": ["in the same DFT with LaNi₂ ending in La, Ni at 0.9 Å, Ni₂ at 2.7 Å (the cut goes through a plane of Ni₂, and leaves it partly filled, with Ni), which ranks 0.16 J/m² behind: electron barrier 0.83 eV, hole barrier 4.86 eV, dipole −1.22 eV and work of separation 1.82 J/m², with a bare work function of 2.81 eV for LaNi₂ and Ni–O nearest across (its joined cell's furthest atom, of La, moved 2.73 Å; less sure, for a rearranged joined cell and a rearranged bare slab)", "in the same DFT with LaNi₂ ending in La, Ni₂ at 0.9 Å, La at 1.8 Å, Ni₂ at 2.7 Å, which ranks 0.63 J/m² behind: electron barrier 0.53 eV, hole barrier 5.16 eV, dipole −1.36 eV and work of separation 1.29 J/m², with a bare work function of 2.37 eV for LaNi₂ and La–O nearest across (its joined cell's furthest atom, of La, moved 1.73 Å; less sure, for a rearranged joined cell and the start of a reaction or of mixing)"], "bonding": "shortest distance across 2.04 Å (Ni–O, the film's atom first); contacts within 1.17 times their covalent radii and 0.7 Å of both atoms' shortest: Ni–O 7.7 per nm² at 2.04 Å, La–O 7.7 per nm² at 2.44 Å", "structure": {"cell_A": [[3.596, 3.596, 0.0], [-3.596, 3.596, 0.0], [0.0, 0.0, 44.8]], "symbols": "O Zr O O Zr O O Zr O O Zr O O Zr O O Zr O O Zr O O Zr O O Zr O O Zr O O Zr O O Zr O O Zr O O Zr O La Ni Ni La Ni Ni La Ni Ni La Ni Ni La Ni Ni La Ni Ni La Ni Ni", "substrate_atoms": 42, "positions_from_the_learned_potential_A": [[-1.82, 3.6, 6.89], [1.78, 1.8, 7.83], [-0.02, 1.81, 8.77], [-1.81, 3.6, 9.5], [3.58, 3.6, 10.47], [-0.01, 1.8, 11.48], [-1.8, 3.6, 12.08], [1.8, 1.8, 13.09], [-0.0, 1.8, 14.13], [-1.8, 3.6, 14.65], [0.0, 0.0, 15.69], [-0.0, 1.8, 16.73], [-1.8, 3.6, 17.25], [1.8, 1.8, 18.29], [-0.0, 1.77, 19.36], [-1.79, 3.58, 19.91], [3.59, 3.6, 20.88], [0.11, 1.79, 21.94], [-1.63, 3.61, 22.58], [-1.7, 5.4, 23.47], [0.15, 1.64, 24.52], [1.78, 3.6, 6.89], [1.78, 5.4, 7.83], [-0.02, 5.4, 8.77], [1.78, 3.6, 9.5], [-0.02, 3.6, 10.47], [-0.01, 5.4, 11.48], [1.8, 3.6, 12.08], [1.8, 5.39, 13.09], [-0.0, 5.39, 14.13], [1.8, 3.6, 14.65], [-0.0, 3.6, 15.69], [-0.0, 5.39, 16.73], [1.8, 3.6, 17.25], [1.8, 5.39, 18.29], [0.0, 5.38, 19.36], [1.8, 3.57, 19.9], [-0.0, 3.6, 20.89], [0.14, 5.39, 21.93], [1.93, 3.59, 22.56], [-1.7, 1.79, 23.52], [0.05, 5.58, 24.51], [-0.43, 4.17, 37.91], [-2.59, 4.53, 36.68], [-0.82, 6.32, 36.68], [-1.6, 1.74, 35.94], [0.96, 2.76, 34.99], [-0.77, 4.49, 34.94], [-3.42, 3.54, 34.0], [1.03, 4.5, 33.12], [-0.78, 2.69, 33.12], [-1.7, 5.42, 32.2], [-2.6, 2.72, 31.27], [-0.8, 0.92, 31.27], [0.1, 3.62, 30.33], [-2.64, 4.52, 29.45], [-0.77, 6.32, 29.45], [-1.7, 1.82, 28.45], [1.09, 2.76, 27.69], [-0.9, 4.46, 27.69], [-3.51, 3.61, 26.31], [0.88, 4.47, 25.94], [-0.68, 2.75, 25.94]], "relaxed_positions_A": [[-1.82, 3.6, 6.89], [1.78, 1.8, 7.83], [-0.02, 1.81, 8.77], [-1.81, 3.6, 9.5], [3.58, 3.6, 10.47], [-0.01, 1.8, 11.48], [-1.8, 3.6, 12.08], [1.8, 1.8, 13.09], [0.0, 1.8, 14.13], [-1.8, 3.6, 14.65], [0.0, 0.0, 15.69], [0.0, 1.8, 16.73], [-1.8, 3.6, 17.25], [1.8, 1.8, 18.29], [0.0, 1.8, 19.32], [-1.8, 3.6, 19.89], [3.6, 3.6, 20.9], [0.06, 1.79, 21.9], [-1.7, 3.6, 22.55], [-1.74, 5.4, 23.47], [0.12, 1.61, 24.49], [1.78, 3.6, 6.89], [1.78, 5.4, 7.83], [-0.02, 5.4, 8.77], [1.78, 3.6, 9.5], [-0.02, 3.6, 10.47], [-0.01, 5.4, 11.48], [1.8, 3.6, 12.08], [1.8, 5.39, 13.09], [0.0, 5.39, 14.13], [1.8, 3.6, 14.65], [0.0, 3.6, 15.69], [0.0, 5.39, 16.73], [1.8, 3.6, 17.25], [1.8, 5.39, 18.29], [0.0, 5.39, 19.32], [1.81, 3.59, 19.88], [0.0, 3.6, 20.91], [0.04, 5.41, 21.9], [1.83, 3.6, 22.54], [-1.74, 1.8, 23.54], [-0.0, 5.59, 24.49], [-0.44, 4.14, 37.94], [-2.6, 4.51, 36.71], [-0.83, 6.29, 36.71], [-1.61, 1.71, 35.96], [0.95, 2.73, 35.02], [-0.78, 4.47, 34.96], [-3.43, 3.51, 34.03], [1.02, 4.47, 33.15], [-0.79, 2.67, 33.15], [-1.71, 5.39, 32.23], [-2.61, 2.69, 31.3], [-0.81, 0.9, 31.3], [0.08, 3.6, 30.38], [-2.66, 4.52, 29.48], [-0.78, 6.29, 29.47], [-1.73, 1.81, 28.48], [1.06, 2.74, 27.71], [-0.92, 4.47, 27.71], [-3.53, 3.6, 26.32], [0.85, 4.44, 25.96], [-0.7, 2.76, 25.96]], "largest_force_eV_per_A": 0.04}, "run_times": ["structure search with the learned potential PET-MAD and D3 (63 atoms): 134 s on 16 vCPUs (AMD EPYC).", "r²SCAN+rVV10 potentials and edges of a bulk crystal in our DFT code (6 atoms): 4 s on 16 vCPUs (AMD EPYC).", "HSE06 band edges of a bulk crystal in our DFT code (6 atoms): 6 s on 16 vCPUs (AMD EPYC).", "r²SCAN+rVV10 relaxation of a slab in our DFT code, 8 runs (21 to 63 atoms): 26 to 932 s each on 16 vCPUs (AMD EPYC, Intel Xeon).", "r²SCAN+rVV10 single point of a slab in our DFT code, 7 runs (21 to 63 atoms): 25 to 142 s each on 16 vCPUs (AMD EPYC, Intel Xeon)."]}